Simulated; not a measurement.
{"material": "R-3m RbLuS₂(10-14) on P-3m1 Bi₄GeTe₇(0001)", "family": "junctions of semiconductors and insulators", "design": {"substrate": "Bi4GeTe7", "film": "RbLuS2", "fit": 1}, "method": "Our DFT code. r²SCAN+rVV10 with PAW at 480 eV and a dipole correction, on two stoichiometric slabs that meet at one interface, in vacuum. A metal's slab is about 12 Å thick, and another's about 18 to 22 Å, or less in the densest crystals. The learned potential PET-MAD, with D3, thins the strained film, relaxes each slab's far face, and searches the placings of a few stored endings. It moves a magnetic metal, and some other magnets, only as a whole, and those thin as a usual metal does. For up to three pairs of endings, DFT then relaxes up to 6 Å on each side of the interface, with the rest of the film rigid, and the same atoms of each slab alone. The values are those of the pair with the highest work of separation less the cost of its two cuts, which is the potential's less what the bare slabs gain in DFT. Band edges are the unstrained bulk crystals' in HSE06, plus spin–orbit shifts from r²SCAN in VASP where an element is as heavy as Cu (in a magnet, only with Se, Br, Te or I). They are lined up by the atoms' potentials in each slab's middle, and followed to the interface along any field there. Where a metal's carriers enter r²SCAN's own bands, they are read just behind the relaxed atoms. The crystals were relaxed once beforehand in VASP's r²SCAN+rVV10, and PET-MAD ranked their faces.", "check_against_measurements": {"summary": "The valence offsets were compared with published measurements on 103 pairs, whatever face was measured, and the conduction offsets on 40, many of them derived from measured gaps. They were 0.91 and 0.93 eV off (root mean square). Half of the valence offsets were within 0.38 eV, but 19 missed by over 1 eV, and the worst by 3.9 eV. Sorted afterwards, those with a face that is said to be made neutral by a partly filled plane, or with a warning of a field, did no better than predicting no change, and those with a gap of over 6 eV were about 1.2 eV off. The work and the dipole are unchecked. About a fifth of the library was added after this comparison: most of its magnets, ordered alloys and semimetals, every crystal of over 24 atoms, and those with Pr, Nd or a noble gas.", "properties": {"valence offset": {"bar": "missed, with a mean error in a change of 0.92 eV, against a bar of 0.35 and 1.76 for predicting no change", "least_change_taken_as_resolved": "0.95 eV"}, "conduction offset": {"bar": "missed, with a mean error in a change of 0.70 eV, against a bar of 0.35 and 1.42 for predicting no change", "least_change_taken_as_resolved": "0.95 eV"}}}, "known_limit": "Where our DFT code holds a lanthanide's 4f shell in the core, it uses pslibrary's PAW files with an added f projector. That projector was set by agreement with VASP, so a repeat in VASP isn't wholly independent.", "no_result": "The band edges of bulk Bi₄GeTe₇ couldn't be calculated, so no DFT was run on the interface. The electrons did not reach self-consistency.", "run_times": ["structure search with the learned potential PET-MAD and D3 (104 atoms): 204 s on 16 vCPUs (AMD EPYC).", "r²SCAN+rVV10 potentials and edges of a bulk crystal in our DFT code (12 atoms): 7 s on 16 vCPUs (AMD EPYC).", "HSE06 band edges of a bulk crystal in our DFT code (12 atoms): 29 s on 16 vCPUs (AMD EPYC).", "HSE06 band edges of a bulk crystal in our DFT code (4 atoms): 22 s on 16 vCPUs (AMD EPYC).", "r²SCAN+rVV10 potentials and edges of a bulk crystal in our DFT code (4 atoms): 9 s on 16 vCPUs (AMD EPYC)."]}